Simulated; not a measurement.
{"material": "I4₁/amd Sn(110) on P-3m1 HfS₂(0001)", "family": "metals on semiconductors and insulators", "design": {"substrate": "HfS2", "film": "Sn", "fit": 1}, "method": "One abrupt interface between two stoichiometric slabs in vacuum, at 0 K, with the film strained to the substrate. Indices are on the axes of each space group's standard setting. Each crystal was relaxed beforehand in r²SCAN+rVV10 in VASP. The learned potential PET-MAD ranked its faces and endings, and with D3 chose the arrangement, and but for magnetic metals and some other magnets set the film's thinning and inner displacements and each slab's far face, which DFT holds as they are. r²SCAN+rVV10 in our DFT code (PAW, 480 eV, dipole correction) relaxed up to 6 Å on each side of the interface, and the same atoms of each slab alone, for up to three pairs of endings. The values are those of the pair with the highest work of separation less the cost of its two cuts, which is the potential's less what the bare slabs gain in DFT. Band edges are those of the unstrained bulk crystals in HSE06, plus any spin–orbit shift from r²SCAN in VASP, lined up by the atoms' potentials in each slab's middle, and followed to the interface along any field there.", "check_against_measurements": {"summary": "The barriers were compared with published measurements on 249 pairs, whatever face was measured and with a pair's two barriers related by its measured gap, and were 0.45 eV off for electrons and 0.53 for holes (root mean square), with the largest misses on wide gaps. Their differences between two substrates under one metal beat predicting none, though for electrons only narrowly without the gaps of over 5 eV, but those between two metals on one substrate didn't: they were 0.44 eV off against 0.38, though 70% of those measured at 0.2 eV or more had the right sign. The works were compared with those of 62 pairs, mostly from liquid drops on ceramics or glass and then raised by 28% (the median by which the solid metals' calculated surface energies exceed their liquids' measured surface tensions), and were 0.76 J/m² too high on average, most of all on nitrides, SiC and diamond, and their differences were worse than predicting none (1.04 against 0.54 J/m²). The dipole is unchecked. Where two metals' barriers were calculated to differ by 0.65 eV or more, the measured difference was typically a third of that, so a ranking of metals is the calculation's, and may not hold in real contacts. The 25 electron barriers that were calculated at 0.6 eV or less, with 1.5 eV or more for holes, were 0.5 eV too low on average. About a fifth of the library was added after this comparison: most of its magnets, ordered alloys and semimetals, every crystal of over 24 atoms, and those with Pr, Nd or a noble gas. Eleven electron barriers with those metals, seven of them Cr's, were then 0.77 eV off, or 0.43 without Cr on BN, which was 2.2 eV too low. Three more were stopped unfinished.", "properties": {"electron barrier": {"bar": "missed, with an error in a change of substrate of 0.63 eV, against a bar of 0.40 and 1.31 for predicting no change", "least_change_taken_as_resolved": "0.65 eV"}, "hole barrier": {"bar": "missed, with an error in a change of substrate of 0.80 eV, against a bar of 0.40 and 1.71 for predicting no change", "least_change_taken_as_resolved": "0.8 eV"}}, "failed": {"a barrier's change between two metals on one substrate": "an error of 0.44 eV, against a bar of 0.40 and 0.38 for predicting no change", "work of separation": "an error in a change of 1.04 J/m², against a bar of 0.45 and 0.54 for predicting no change"}}, "known_limit": "Against measurements of liquid metals on crystals with a gap, this method's works of separation did worse than predicting no change. They are those of ideal, clean faces, and can be many times the measured ones, above all on diamond, SiC and nitrides.", "warnings": ["Nothing tests how far the two crystals would react in time, or whether this interface could be grown. Other faces, endings or oxygen contents can give very different values."], "caution": "Some of these results are doubtful; see the notes after them.", "substrate": {"formula": "HfS2", "space_group": "P-3m1", "lattice_lengths_A": [3.63, 3.63, 5.885], "face": "(0001)", "cells_in_the_ending": 1, "outer_planes_before_relaxing": "S, Hf at 1.4 Å, S at 2.9 Å", "on_the_relaxed_bare_face": "each element's outermost atom lies at a depth of 0.0 Å for S and 1.4 Å for Hf", "hse06_gap_eV": 1.85, "r2scan_rvv10_gap_without_spin_orbit_coupling_eV": 1.33, "spin_orbit_coupling_included": true, "bare_ionisation_energy_eV": 6.81, "bare_electron_affinity_eV": 4.96}, "film": {"formula": "Sn", "space_group": "I4_1/amd", "lattice_lengths_A": [5.836, 5.836, 3.185], "face": "(110)", "cells_in_the_ending": 1, "outer_planes_before_relaxing": "Sn, Sn at 2.1 Å", "note": "The lattice lengths are the unstrained crystal's, and the bare levels the strained film's.", "bare_work_function_eV": 4.55}, "fit": "8 cells of Sn(110) on 9 of HfS₂(0001), with [001] along [1-100], in 102.7 Å² and 156 atoms; the film is strained by −1.1% and −1.3% in the plane and +1.0% along its normal", "values": {"electron_barrier_eV": 0.27, "hole_barrier_eV": 1.58, "work_of_separation_J_per_m2": 0.34, "shortest_distance_across_A": 3.0, "interface_dipole_eV": -0.68}, "standard_errors": {"electron_barrier_eV": 0.2, "hole_barrier_eV": 0.2, "interface_dipole_eV": 0.2}, "definitions": {"electron_barrier_eV": "The substrate's conduction edge less the Fermi level.", "hole_barrier_eV": "The Fermi level less the substrate's valence edge.", "work_of_separation_J_per_m2": "The energy to part the interface into two relaxed slabs, with the film still strained.", "shortest_distance_across_A": "The shortest distance between an atom of the substrate and one of the film.", "interface_dipole_eV": "How far joining raises the film's levels against the substrate's, from where a common vacuum level puts them.", "standard_errors": "Rough allowances for tied endings, a field in a slab, charge in r²SCAN's bands or a semimetal's gap on the k-mesh. They aren't statistical, and leave out the method's own error."}, "search": ["the learned potential PET-MAD, with D3's dispersion, relaxed 32 placings, and has a work of separation of 0.42 J/m² for this one", "HfS₂ ends, before relaxing and in one cell of its face, in S, Hf at 1.4 Å, S at 2.9 Å", "Sn ends, before relaxing and in one cell of its face, in Sn, Sn at 2.1 Å"], "other_endings": [], "bonding": "shortest distance across 3.00 Å (Sn–S, the film's atom first); contacts within 1.17 times their covalent radii and 0.7 Å of both atoms' shortest: none", "structure": {"cell_A": [[0.0, 6.287, 0.0], [-16.334, -3.144, 0.0], [0.0, 0.0, 48.0]], "symbols": "S Hf S S Hf S S Hf S S Hf S S Hf S S Hf S S Hf S S Hf S S Hf S S Hf S S Hf S S Hf S S Hf S S Hf S S Hf S S Hf S S Hf S S Hf S S Hf S S Hf S S Hf S S Hf S S Hf S S Hf S S Hf S S Hf S S Hf S S Hf S S Hf S S Hf S S Hf S S Hf S S Hf S S Hf S S Hf S S Hf S Sn Sn Sn Sn Sn Sn Sn Sn Sn Sn Sn Sn Sn Sn Sn Sn Sn Sn Sn Sn Sn Sn Sn Sn Sn Sn Sn Sn Sn Sn Sn Sn Sn Sn Sn Sn Sn Sn Sn Sn Sn Sn Sn Sn Sn Sn Sn Sn", "substrate_atoms": 108, "positions_from_the_learned_potential_A": [[-12.71, 1.04, 7.06], [-14.52, -0.01, 8.49], [-14.52, 2.09, 9.93], [-12.7, 1.05, 12.94], [-14.52, -0.0, 14.37], [-14.52, 2.1, 15.81], [-12.7, 1.05, 18.82], [-14.52, -0.0, 20.26], [-14.52, 2.1, 21.69], [-12.68, 1.05, 24.64], [-14.51, 0.02, 26.04], [-14.52, 2.1, 27.51], [-9.08, 1.04, 7.06], [-10.89, -0.01, 8.49], [-10.89, 2.09, 9.93], [-9.07, 1.05, 12.94], [-10.89, -0.0, 14.37], [-10.89, 2.1, 15.81], [-9.07, 1.05, 18.82], [-10.89, -0.0, 20.26], [-10.89, 2.1, 21.69], [-9.08, 1.06, 24.65], [-10.88, 0.02, 26.1], [-10.89, 2.12, 27.56], [-10.89, 4.18, 7.06], [-12.71, 3.13, 8.49], [-12.71, -1.06, 9.93], [-10.89, -2.1, 12.94], [-12.7, 3.14, 14.37], [-12.7, -1.05, 15.81], [-10.89, -2.1, 18.82], [-12.7, 3.14, 20.26], [-12.7, -1.05, 21.69], [-10.88, -2.07, 24.67], [-12.69, 3.14, 26.06], [-12.71, -1.04, 27.53], [-5.45, 1.04, 7.06], [-7.27, -0.01, 8.49], [-7.26, 2.09, 9.93], [-5.44, 1.05, 12.94], [-7.26, -0.0, 14.37], [-7.26, 2.1, 15.81], [-5.44, 1.05, 18.82], [-7.26, -0.0, 20.26], [-7.26, 2.1, 21.69], [-5.43, 1.05, 24.63], [-7.25, 0.02, 26.04], [-7.25, 2.1, 27.51], [-7.26, 4.18, 7.06], [-9.08, 3.13, 8.49], [-9.08, -1.06, 9.93], [-7.26, 4.19, 12.94], [-9.07, 3.14, 14.37], [-9.07, -1.05, 15.81], [-7.26, 4.19, 18.82], [-9.07, 3.14, 20.26], [-9.07, -1.05, 21.69], [-7.27, 4.2, 24.64], [-9.07, 3.15, 26.07], [-9.05, -1.03, 27.54], [-1.82, 1.04, 7.06], [-3.64, -0.01, 8.49], [-3.63, 2.09, 9.93], [-1.81, 1.05, 12.94], [-3.63, -0.0, 14.37], [-3.63, 2.1, 15.81], [-1.81, 1.05, 18.82], [-3.63, -0.0, 20.26], [-3.63, 2.1, 21.69], [-1.81, 1.07, 24.64], [-3.6, 0.02, 26.06], [-3.64, 2.11, 27.54], [-3.63, 4.18, 7.06], [-5.45, 3.13, 8.49], [-5.45, 5.23, 9.93], [-3.63, 4.19, 12.94], [-5.44, 3.14, 14.37], [-5.44, 5.24, 15.81], [-3.63, 4.19, 18.82], [-5.44, 3.14, 20.26], [-5.44, 5.24, 21.69], [-3.62, 4.21, 24.64], [-5.44, 3.14, 26.03], [-5.43, -1.04, 27.5], [-14.52, -2.1, 7.06], [-0.01, 6.27, 8.49], [-0.0, 2.09, 9.93], [-14.52, -2.1, 12.94], [0.0, 0.0, 14.37], [-16.33, -1.05, 15.81], [-14.52, -2.1, 18.82], [0.0, 0.0, 20.26], [-16.33, -1.05, 21.69], [-14.5, -2.09, 24.64], [-16.33, -3.14, 26.04], [-16.33, -1.03, 27.51], [-0.0, 4.18, 7.06], [-1.82, 3.13, 8.49], [-1.82, 5.23, 9.93], [-0.0, 4.19, 12.94], [-1.81, 3.14, 14.37], [-1.81, 5.24, 15.81], [-0.0, 4.19, 18.82], [-1.81, 3.14, 20.26], [-1.81, 5.24, 21.69], [-0.01, 4.2, 24.63], [-1.83, 3.17, 26.06], [-1.8, 5.26, 27.54], [-2.65, 2.05, 40.94], [-0.61, 2.83, 38.93], [-2.65, 3.63, 36.78], [-0.7, 1.4, 34.67], [-2.64, 2.08, 32.38], [-0.08, 2.14, 30.42], [-14.9, -2.67, 40.94], [-12.86, -1.88, 38.93], [-14.9, -1.09, 36.78], [-12.76, 2.65, 34.69], [-14.89, -2.69, 32.76], [-13.29, -1.21, 30.43], [-6.73, 0.48, 40.94], [-4.69, 1.26, 38.93], [-6.73, 2.06, 36.78], [-4.58, -0.52, 34.68], [-6.69, 0.5, 32.76], [-5.01, 1.96, 30.51], [-2.65, 5.19, 40.94], [-0.61, 5.98, 38.93], [-2.65, 0.49, 36.78], [-0.68, 4.55, 34.68], [-2.63, 5.18, 32.39], [-0.27, 5.29, 30.53], [-14.9, 0.48, 40.94], [-12.86, 1.26, 38.93], [-14.9, 2.06, 36.78], [-12.76, -0.5, 34.69], [-14.87, 0.49, 32.76], [-13.16, 1.92, 30.58], [-10.82, -1.09, 40.94], [-8.77, -0.31, 38.93], [-10.82, 0.49, 36.78], [-8.85, 4.52, 34.69], [-10.8, -1.09, 32.36], [-8.33, -0.99, 30.45], [-6.73, 3.62, 40.94], [-4.69, 4.4, 38.93], [-6.73, -1.09, 36.78], [-4.59, 2.61, 34.69], [-6.72, 3.61, 32.76], [-5.19, 5.11, 30.43], [-10.82, 2.05, 40.94], [-8.77, 2.83, 38.93], [-10.82, 3.63, 36.78], [-8.85, 1.36, 34.68], [-10.8, 2.06, 32.47], [-8.41, 2.16, 30.57]], "relaxed_positions_A": [[-12.71, 1.04, 7.06], [-14.52, -0.01, 8.49], [-14.52, 2.09, 9.93], [-12.7, 1.05, 12.94], [-14.52, 0.0, 14.37], [-14.52, 2.1, 15.81], [-12.7, 1.05, 18.82], [-14.52, 0.0, 20.26], [-14.52, 2.1, 21.69], [-12.68, 1.05, 24.64], [-14.51, 0.02, 26.05], [-14.51, 2.09, 27.52], [-9.08, 1.04, 7.06], [-10.89, -0.01, 8.49], [-10.89, 2.09, 9.93], [-9.07, 1.05, 12.94], [-10.89, 0.0, 14.37], [-10.89, 2.1, 15.81], [-9.07, 1.05, 18.82], [-10.89, 0.0, 20.26], [-10.89, 2.1, 21.69], [-9.08, 1.05, 24.64], [-10.88, 0.02, 26.1], [-10.88, 2.11, 27.56], [-10.89, 4.18, 7.06], [-12.71, 3.13, 8.49], [-12.71, -1.06, 9.93], [-10.89, -2.1, 12.94], [-12.7, 3.14, 14.37], [-12.7, -1.05, 15.81], [-10.89, -2.1, 18.82], [-12.7, 3.14, 20.26], [-12.7, -1.05, 21.69], [-10.88, -2.09, 24.66], [-12.69, 3.15, 26.06], [-12.71, -1.05, 27.53], [-5.45, 1.04, 7.06], [-7.27, -0.01, 8.49], [-7.26, 2.09, 9.93], [-5.44, 1.05, 12.94], [-7.26, 0.0, 14.37], [-7.26, 2.1, 15.81], [-5.44, 1.05, 18.82], [-7.26, 0.0, 20.26], [-7.26, 2.1, 21.69], [-5.42, 1.05, 24.63], [-7.25, 0.02, 26.05], [-7.24, 2.1, 27.52], [-7.26, 4.18, 7.06], [-9.08, 3.13, 8.49], [-9.08, -1.06, 9.93], [-7.26, 4.19, 12.94], [-9.07, 3.14, 14.37], [-9.07, -1.05, 15.81], [-7.26, 4.19, 18.82], [-9.07, 3.14, 20.26], [-9.07, -1.05, 21.69], [-7.26, 4.19, 24.64], [-9.06, 3.15, 26.07], [-9.05, -1.04, 27.54], [-1.82, 1.04, 7.06], [-3.64, -0.01, 8.49], [-3.63, 2.09, 9.93], [-1.81, 1.05, 12.94], [-3.63, 0.0, 14.37], [-3.63, 2.1, 15.81], [-1.81, 1.05, 18.82], [-3.63, 0.0, 20.26], [-3.63, 2.1, 21.69], [-1.81, 1.05, 24.64], [-3.61, 0.01, 26.07], [-3.63, 2.1, 27.54], [-3.63, 4.18, 7.06], [-5.45, 3.13, 8.49], [-5.45, 5.23, 9.93], [-3.63, 4.19, 12.94], [-5.44, 3.14, 14.37], [-5.44, 5.24, 15.81], [-3.63, 4.19, 18.82], [-5.44, 3.14, 20.26], [-5.44, 5.24, 21.69], [-3.61, 4.2, 24.64], [-5.43, 3.15, 26.04], [-5.43, -1.05, 27.51], [-14.52, -2.1, 7.06], [-0.01, 6.27, 8.49], [-0.0, 2.09, 9.93], [-14.52, -2.1, 12.94], [0.0, 0.0, 14.37], [-16.33, -1.05, 15.81], [-14.52, -2.1, 18.82], [0.0, 0.0, 20.26], [-16.33, -1.05, 21.69], [-14.5, -2.1, 24.64], [-16.32, -3.14, 26.06], [-16.32, -1.04, 27.52], [-0.0, 4.18, 7.06], [-1.82, 3.13, 8.49], [-1.82, 5.23, 9.93], [0.0, 4.19, 12.94], [-1.81, 3.14, 14.37], [-1.81, 5.24, 15.81], [0.0, 4.19, 18.82], [-1.81, 3.14, 20.26], [-1.81, 5.24, 21.69], [-0.0, 4.2, 24.63], [-1.81, 3.16, 26.08], [-1.8, 5.25, 27.55], [-2.65, 2.06, 41.04], [-0.6, 2.84, 39.03], [-2.65, 3.63, 36.87], [-0.71, 1.39, 34.75], [-2.64, 2.07, 32.43], [-0.13, 2.18, 30.51], [-14.9, -2.66, 41.04], [-12.85, -1.88, 39.03], [-14.9, -1.08, 36.87], [-12.74, 2.67, 34.76], [-14.89, -2.68, 32.83], [-13.26, -1.25, 30.52], [-6.73, 0.48, 41.04], [-4.69, 1.27, 39.03], [-6.73, 2.06, 36.87], [-4.56, -0.49, 34.76], [-6.69, 0.5, 32.82], [-5.05, 1.9, 30.57], [-2.65, 5.2, 41.04], [-0.6, 5.98, 39.03], [-2.65, 0.49, 36.87], [-0.71, 4.53, 34.75], [-2.63, 5.18, 32.44], [-0.22, 5.32, 30.6], [-14.9, 0.48, 41.04], [-12.85, 1.27, 39.03], [-14.9, 2.06, 36.87], [-12.73, -0.48, 34.77], [-14.86, 0.49, 32.82], [-13.18, 1.89, 30.6], [-10.81, -1.09, 41.04], [-8.77, -0.31, 39.03], [-10.81, 0.49, 36.87], [-8.88, 4.54, 34.76], [-10.8, -1.09, 32.42], [-8.34, -0.95, 30.54], [-6.73, 3.63, 41.04], [-4.69, 4.41, 39.03], [-6.73, -1.08, 36.87], [-4.56, 2.65, 34.76], [-6.73, 3.62, 32.82], [-5.12, 5.06, 30.53], [-10.81, 2.06, 41.04], [-8.77, 2.84, 39.03], [-10.81, 3.63, 36.87], [-8.87, 1.37, 34.76], [-10.8, 2.05, 32.49], [-8.39, 2.19, 30.6]], "largest_force_eV_per_A": 0.014}, "notes_on_the_results": {"warnings": ["The Fermi level has reached r²SCAN's own conduction band, whose carriers hold it back, so the barriers are less sure. The edges are read just behind the relaxed atoms."]}, "run_times": ["structure search with the learned potential PET-MAD and D3 (156 atoms): 204 s on 16 vCPUs (AMD EPYC).", "r²SCAN+rVV10 potentials and edges of a bulk crystal in our DFT code (3 atoms): 5 s on 16 vCPUs (AMD EPYC).", "HSE06 band edges of a bulk crystal in our DFT code (3 atoms): 8 s on 16 vCPUs (AMD EPYC).", "r²SCAN+rVV10 relaxation of a slab in our DFT code, 3 runs (48 to 156 atoms): 66 to 716 s each on 16 vCPUs (AMD EPYC).", "r²SCAN+rVV10 single point of a slab in our DFT code (156 atoms): 175 s on 60 vCPUs (AMD EPYC).", "r²SCAN+rVV10 single point of a slab in our DFT code, 2 runs (48 to 108 atoms): 36 to 137 s each on 16 vCPUs (AMD EPYC)."]}